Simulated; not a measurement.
{"formula": "Mn3Al2Si3", "space_group": "P-1", "property": "a calculation that gave no result", "of": {"calculation": "the phonons' Boltzmann equation", "settings": {"functional": "r2SCAN", "temperature": 300, "grain": 100}}, "method": {"name": "the phonons' Boltzmann equation, for the crystal as relaxed in r²SCAN", "program": "dft"}, "notes": ["The remaining notes are on the crystal's structure and ground state.", "r²SCAN can give a metal moments that are too large, or that the real one lacks, and can choose the wrong order."], "caution": "The crystal's structure or ground state is in some doubt; see the notes after the results.", "structure": {"cell": {"a": 4.698, "b": 6.312, "c": 7.54, "alpha": 99.7, "beta": 106.91, "gamma": 101.34}, "sites": [["Mn", "2i", 0.0201, 0.3006, 0.4077], ["Mn", "2i", 0.1263, 0.3269, 0.0625], ["Mn", "2i", 0.3867, 0.0451, 0.2292], ["Al", "2i", 0.0783, 0.6617, 0.275], ["Al", "2i", 0.4084, 0.6787, 0.0213], ["Si", "2i", 0.1658, 0.9882, 0.8817], ["Si", "2i", 0.2754, 0.046, 0.5278], ["Si", "2i", 0.4541, 0.5645, 0.6525]], "relaxed_in": "r²SCAN", "starting_structure": "a guess, made by putting other elements into another crystal's structure, and relaxing or resizing it with learned potentials"}, "ground_state": {"method": "r²SCAN", "program": "dft", "energy_above_hull_meV_per_atom": 78, "magnetic_order": "antiferromagnetic"}, "notes_on_the_results": {"notes": ["The conductivity isn't settled, since in 2 of the first 2 pairs of displaced supercells the electrons settled with other magnetic moments than the crystal's at rest. The supercells have other k-points and another smearing than the ground state, which can change a metal's moments too.", "The remaining notes are on the crystal's structure and ground state.", "Against the structure on which the magnetic orders were first compared, the lowest one's relaxation strains the crystal by up to 3.7% and shifts atoms by up to 0.42 Å."]}, "run_times": {"this_calculation": ["Drawing of randomly displaced supercells: 6 s on 4 vCPUs (AMD EPYC).", "r²SCAN single point, 4 runs (spin-polarised): from 93 s (96 atoms, 18 k-points) to 5.2 min (160 atoms, 16 k-points) on 16 vCPUs (AMD EPYC), summing to 14 min.", "Together these used 3.6 vCPU-hours."]}}